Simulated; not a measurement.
{"series": "Os in place of Cu at the dislocations of Cu", "what_changes": "the dislocation", "about": "These values are gathered from the members' own records, and the series may have further members that aren't given here. A pair of members is compared in the methods that have both. The methods disagree on it if two put it in opposite orders, each by more than any stated margin, and it's otherwise too close to tell if one is within that margin. Signs are counted likewise. A percentage is null where the mean size is within the margin. Agreement between methods doesn't show that they're right.", "quantities": [{"quantity": "the binding energy at the best place found, in eV (positive for attraction)", "methods_and_checks": ["Plane-wave PAW DFT, on periodic arrays of dislocations 1 to 4 nm apart. PBEsol relaxed the structures, or RPBE those of Fe, Co and Ni, and the other methods are single points. This kind of calculation narrowly missed its check against measurements. r²SCAN gave 9 of 13 bindings within a factor of 1.5 (median error 18%), while H in Al, N in Fe, O in Ta and Ag in Al were 36 to 70% too weak. Differences between like cases had 13 of 16 signs right, but a median error of 53%, where 50% was allowed. That covers only the hosts Al, Fe, Ni, Cu, Ag, Ta and W."], "members": [{"member": "1/2⟨110⟩ 60° dislocation", "PBEsol": 0.07, "r²SCAN": 0.06, "RPBE": 0.0}, {"member": "1/2⟨110⟩ edge dislocation", "PBEsol": 0.05, "r²SCAN": 0.05, "RPBE": -0.04}], "agreement": {"margin": 0.03, "all methods": {"on_each_member's_sign": {"agree": 0, "disagree": 1, "too_close_to_tell": 1}, "on_each_pair's_order": {"agree": 0, "disagree": 0, "too_close_to_tell": 1}}, "r²SCAN against PBEsol": {"on_each_member's_sign": {"agree": 2, "disagree": 0}, "on_each_pair's_order": {"agree": 0, "disagree": 0, "too_close_to_tell": 1}, "mean_difference": -0.005, "mean_absolute_difference_as_percent_of_the_mean_size": 8.3, "mean_absolute_difference_in_changes_between_members_as_percent_of_their_mean_size": null}, "RPBE against PBEsol": {"on_each_member's_sign": {"agree": 0, "disagree": 1, "too_close_to_tell": 1}, "on_each_pair's_order": {"agree": 0, "disagree": 0, "too_close_to_tell": 1}, "mean_difference": -0.08, "mean_absolute_difference_as_percent_of_the_mean_size": 133.3, "mean_absolute_difference_in_changes_between_members_as_percent_of_their_mean_size": null}}}]}